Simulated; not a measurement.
{"series": "Re clusters on W(110)", "what_changes": "the number of atoms", "about": "These values are gathered from the members' own records, and the series may have further members that aren't given here. A pair of members is compared in the methods that have both. The methods disagree on it if two put it in opposite orders, each by more than any stated margin, and it's otherwise too close to tell if one is within that margin. Signs are counted likewise. A percentage is null where the mean size is within the margin. Agreement between methods doesn't show that they're right.", "quantities": [{"quantity": "binding of the last atom, against a lone adatom, in eV", "methods_and_checks": ["Slab DFT in our DFT code, on the lowest flat and heaped clusters that a search with learned potentials and DFT found. Each semilocal method relaxed those, and any hybrid's or VASP's values are single points. A positive binding is a gain. One that breaks or much stretches a bond of the slab counts as reacted, and is used only where no other was found, or where most clusters react. A cluster is heaped if an atom sits on top of others, or stands over 1.2 Å above one and clearly further from the slab, so an upright one counts. Any other is called flat, and can be tilted, puckered or even three-dimensional. Either may be a saddle. This method missed our own marks against measurements. In r²SCAN+rVV10, dimers' binding on metals had a median error of 47% (0.09 eV; always guessing the measured median gives 34%), too strong in 6 of 14, with the right sign in 10 of 11 changes over 0.1 eV. Lone atoms' binding, nearly all on metals, had a median error of 26% (0.53 eV; always guessing the measured median gives 15%), too strong in 21 of 26, with the right sign in 48 of 62 changes over 0.1 eV. Whether the flat cluster of six is the lower gave the observed wetting in 50 of 59 pairs, and wrongly said 'wets' in 9 and 'does not wet' in 0, while guessing that metals alone are wetted gets 50. No nitride, silica or passivated face was among these. The search can miss a form's lowest cluster, and the slab, its mesh or a sheet's cell can be too small. A search of twice the effort from another seed, on 25 random pairs whose surface mostly stays intact, ended over 0.1 eV lower for 8 of 129 structures and as much higher for 1 (by at most 1.2 eV, or 11% of that one's binding against free atoms). It found 6 forms that the first hadn't, and missed 3. With a denser mesh (and a metal one layer thicker) or a wider sheet, the binding per atom of 12 clusters of four against free atoms moved by at most 0.09 eV (2%). Heaped less flat moved by at most 0.11 eV (10% of its mean size), but for one case whose new search missed the lowest heap, by 2.0 eV."], "members": [{"member": "2 atoms", "r²SCAN+rVV10": -0.15, "RPBE": -0.19, "PBEsol": -0.04}, {"member": "3 atoms", "r²SCAN+rVV10": 0.32, "RPBE": 0.24, "PBEsol": 0.41}, {"member": "4 atoms", "r²SCAN+rVV10": 0.43, "RPBE": 0.25, "PBEsol": 0.62}, {"member": "5 atoms", "note": "Its own record lists doubts.", "r²SCAN+rVV10": 0.3, "RPBE": 0.24, "PBEsol": 0.36}, {"member": "6 atoms", "note": "Its own record lists doubts.", "r²SCAN+rVV10": 0.63, "RPBE": 0.4, "PBEsol": 0.68}], "agreement": {"margin": 0.05, "all methods": {"on_each_member's_sign": {"agree": 4, "disagree": 0, "too_close_to_tell": 1}, "on_each_pair's_order": {"agree": 7, "disagree": 0, "too_close_to_tell": 3}}, "RPBE against r²SCAN+rVV10": {"on_each_member's_sign": {"agree": 5, "disagree": 0}, "on_each_pair's_order": {"agree": 7, "disagree": 0, "too_close_to_tell": 3}, "mean_difference": -0.118, "mean_absolute_difference_as_percent_of_the_mean_size": 32.2, "mean_absolute_difference_in_changes_between_members_as_percent_of_their_mean_size": 29.6}, "PBEsol against r²SCAN+rVV10": {"on_each_member's_sign": {"agree": 4, "disagree": 0, "too_close_to_tell": 1}, "on_each_pair's_order": {"agree": 9, "disagree": 0, "too_close_to_tell": 1}, "mean_difference": 0.1, "mean_absolute_difference_as_percent_of_the_mean_size": 27.3, "mean_absolute_difference_in_changes_between_members_as_percent_of_their_mean_size": 19.5}}}, {"quantity": "energy per atom over the bulk metal, in eV", "methods_and_checks": ["Slab DFT in our DFT code, on the lowest flat and heaped clusters that a search with learned potentials and DFT found. Each semilocal method relaxed those, and any hybrid's or VASP's values are single points. A positive binding is a gain. One that breaks or much stretches a bond of the slab counts as reacted, and is used only where no other was found, or where most clusters react. A cluster is heaped if an atom sits on top of others, or stands over 1.2 Å above one and clearly further from the slab, so an upright one counts. Any other is called flat, and can be tilted, puckered or even three-dimensional. Either may be a saddle. This method missed our own marks against measurements. In r²SCAN+rVV10, dimers' binding on metals had a median error of 47% (0.09 eV; always guessing the measured median gives 34%), too strong in 6 of 14, with the right sign in 10 of 11 changes over 0.1 eV. Lone atoms' binding, nearly all on metals, had a median error of 26% (0.53 eV; always guessing the measured median gives 15%), too strong in 21 of 26, with the right sign in 48 of 62 changes over 0.1 eV. Whether the flat cluster of six is the lower gave the observed wetting in 50 of 59 pairs, and wrongly said 'wets' in 9 and 'does not wet' in 0, while guessing that metals alone are wetted gets 50. No nitride, silica or passivated face was among these. The search can miss a form's lowest cluster, and the slab, its mesh or a sheet's cell can be too small. A search of twice the effort from another seed, on 25 random pairs whose surface mostly stays intact, ended over 0.1 eV lower for 8 of 129 structures and as much higher for 1 (by at most 1.2 eV, or 11% of that one's binding against free atoms). It found 6 forms that the first hadn't, and missed 3. With a denser mesh (and a metal one layer thicker) or a wider sheet, the binding per atom of 12 clusters of four against free atoms moved by at most 0.09 eV (2%). Heaped less flat moved by at most 0.11 eV (10% of its mean size), but for one case whose new search missed the lowest heap, by 2.0 eV."], "members": [{"member": "2 atoms", "r²SCAN+rVV10": 1.08, "RPBE": 0.89, "PBEsol": 1.18}, {"member": "3 atoms", "r²SCAN+rVV10": 0.95, "RPBE": 0.77, "PBEsol": 1.04}, {"member": "4 atoms", "r²SCAN+rVV10": 0.86, "RPBE": 0.72, "PBEsol": 0.92}, {"member": "5 atoms", "note": "Its own record lists doubts.", "r²SCAN+rVV10": 0.83, "RPBE": 0.68, "PBEsol": 0.89}, {"member": "6 atoms", "note": "Its own record lists doubts.", "r²SCAN+rVV10": 0.75, "RPBE": 0.64, "PBEsol": 0.82}], "agreement": {"margin": 0.04, "all methods": {"on_each_member's_sign": {"agree": 5, "disagree": 0}, "on_each_pair's_order": {"agree": 8, "disagree": 0, "too_close_to_tell": 2}}, "RPBE against r²SCAN+rVV10": {"on_each_member's_sign": {"agree": 5, "disagree": 0}, "on_each_pair's_order": {"agree": 8, "disagree": 0, "too_close_to_tell": 2}, "mean_difference": -0.154, "mean_absolute_difference_as_percent_of_the_mean_size": 17.2, "mean_absolute_difference_in_changes_between_members_as_percent_of_their_mean_size": 25.6}, "PBEsol against r²SCAN+rVV10": {"on_each_member's_sign": {"agree": 5, "disagree": 0}, "on_each_pair's_order": {"agree": 9, "disagree": 0, "too_close_to_tell": 1}, "mean_difference": 0.076, "mean_absolute_difference_as_percent_of_the_mean_size": 8.5, "mean_absolute_difference_in_changes_between_members_as_percent_of_their_mean_size": 14.1}}}, {"quantity": "heaped less flat, for the whole cluster (positive if flat is lower), in eV", "methods_and_checks": ["Slab DFT in our DFT code, on the lowest flat and heaped clusters that a search with learned potentials and DFT found. Each semilocal method relaxed those, and any hybrid's or VASP's values are single points. A positive binding is a gain. One that breaks or much stretches a bond of the slab counts as reacted, and is used only where no other was found, or where most clusters react. A cluster is heaped if an atom sits on top of others, or stands over 1.2 Å above one and clearly further from the slab, so an upright one counts. Any other is called flat, and can be tilted, puckered or even three-dimensional. Either may be a saddle. This method missed our own marks against measurements. In r²SCAN+rVV10, dimers' binding on metals had a median error of 47% (0.09 eV; always guessing the measured median gives 34%), too strong in 6 of 14, with the right sign in 10 of 11 changes over 0.1 eV. Lone atoms' binding, nearly all on metals, had a median error of 26% (0.53 eV; always guessing the measured median gives 15%), too strong in 21 of 26, with the right sign in 48 of 62 changes over 0.1 eV. Whether the flat cluster of six is the lower gave the observed wetting in 50 of 59 pairs, and wrongly said 'wets' in 9 and 'does not wet' in 0, while guessing that metals alone are wetted gets 50. No nitride, silica or passivated face was among these. The search can miss a form's lowest cluster, and the slab, its mesh or a sheet's cell can be too small. A search of twice the effort from another seed, on 25 random pairs whose surface mostly stays intact, ended over 0.1 eV lower for 8 of 129 structures and as much higher for 1 (by at most 1.2 eV, or 11% of that one's binding against free atoms). It found 6 forms that the first hadn't, and missed 3. With a denser mesh (and a metal one layer thicker) or a wider sheet, the binding per atom of 12 clusters of four against free atoms moved by at most 0.09 eV (2%). Heaped less flat moved by at most 0.11 eV (10% of its mean size), but for one case whose new search missed the lowest heap, by 2.0 eV."], "members": [{"member": "4 atoms", "r²SCAN+rVV10": 2.57, "RPBE": 2.08, "PBEsol": 2.43}, {"member": "5 atoms", "note": "Its own record lists doubts.", "r²SCAN+rVV10": 1.36, "RPBE": 1.07, "PBEsol": 1.1}, {"member": "6 atoms", "note": "Its own record lists doubts.", "r²SCAN+rVV10": 1.45, "RPBE": 1.04, "PBEsol": 1.22}], "agreement": {"margin": 0.05, "all methods": {"on_each_member's_sign": {"agree": 3, "disagree": 0}, "on_each_pair's_order": {"agree": 2, "disagree": 0, "too_close_to_tell": 1}}, "RPBE against r²SCAN+rVV10": {"on_each_member's_sign": {"agree": 3, "disagree": 0}, "on_each_pair's_order": {"agree": 2, "disagree": 0, "too_close_to_tell": 1}, "mean_difference": -0.397, "mean_absolute_difference_as_percent_of_the_mean_size": 22.1, "mean_absolute_difference_in_changes_between_members_as_percent_of_their_mean_size": 16.5}, "PBEsol against r²SCAN+rVV10": {"on_each_member's_sign": {"agree": 3, "disagree": 0}, "on_each_pair's_order": {"agree": 3, "disagree": 0}, "mean_difference": -0.21, "mean_absolute_difference_as_percent_of_the_mean_size": 11.7, "mean_absolute_difference_in_changes_between_members_as_percent_of_their_mean_size": 9.9}}}]}